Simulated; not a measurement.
{"series": "Core-level shifts of the host's atoms around a guest on a site of Ga next to N on a site of P in zinc-blende GaP", "what_changes": "the guest and the charge, and with them at times the shape or the kind of site", "about": "These values are gathered from the members' own records, and the series may have further members that aren't given here. A pair of members is compared in the methods that have both. The methods disagree on it if two put it in opposite orders, each by more than any stated margin, and it's otherwise too close to tell if one is within that margin. Signs are counted likewise. A percentage is null where the mean size is within the margin. Agreement between methods doesn't show that they're right.", "quantities": [{"quantity": "the Ga 2p shift of the defect's own Ga, or else of the one whose bonds it changes most, or if our count of bonds finds none, of the one within 5.5 Å that has the largest initial-state shift, against its own site in the perfect crystal (or, if it's on none, the mean of the sites), in eV", "methods_and_checks": ["Each is a ΔSCF shift in VASP, with a whole core hole, on r²SCAN's structure in a cell of 216 sites, and is positive for a higher binding energy. A small v is a vacancy. This method missed its lab check: r²SCAN's shifts of hosts' atoms were a mean 56% off those measured for the same bonds at surfaces, at interfaces and in films, mostly too large at charged defects and too small at neutral ones, and its shifts of guests were 89% off. That of Si–H in silicon had the wrong sign, and no metal's line was checked. With one k-point, atoms that should be alike beside a deep defect in silicon can differ in their places and shifts, and the most shifted of them is the one given. This host has shown the same error."], "members": [{"member": "Cd_Ga–N_P(-1)", "note": "The Ga is on or near a site of its own, 2.0 Å from the nearest part of the defect, and has 1 N at 1.99 Å and 3 P at 2.39 to 2.42 Å.", "r²SCAN": -0.15, "HSE06": -0.14, "PBEsol": -0.16}, {"member": "Mg_Ga–N_P(-1)", "note": "The Ga is on or near a site of its own, 2.0 Å from the nearest part of the defect, and has 1 N at 2.00 Å and 3 P at 2.38 to 2.42 Å.", "r²SCAN": -0.1, "HSE06": -0.08, "PBEsol": -0.11}], "agreement": {"margin": 0.1, "all methods": {"on_each_member's_sign": {"agree": 1, "disagree": 0, "too_close_to_tell": 1}, "on_each_pair's_order": {"agree": 0, "disagree": 0, "too_close_to_tell": 1}}, "HSE06 against r²SCAN": {"on_each_member's_sign": {"agree": 1, "disagree": 0, "too_close_to_tell": 1}, "on_each_pair's_order": {"agree": 0, "disagree": 0, "too_close_to_tell": 1}, "mean_difference": 0.015, "mean_absolute_difference_as_percent_of_the_mean_size": 12.0, "mean_absolute_difference_in_changes_between_members_as_percent_of_their_mean_size": null}, "PBEsol against r²SCAN": {"on_each_member's_sign": {"agree": 1, "disagree": 0, "too_close_to_tell": 1}, "on_each_pair's_order": {"agree": 0, "disagree": 0, "too_close_to_tell": 1}, "mean_difference": -0.01, "mean_absolute_difference_as_percent_of_the_mean_size": 8.0, "mean_absolute_difference_in_changes_between_members_as_percent_of_their_mean_size": null}}}]}